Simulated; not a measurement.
{"formula": "La2Sc2Si2N", "space_group": "I4/mmm", "property": "magnetic ground state among collinear orders", "method": {"name": "r²SCAN", "program": "dft", "known_error": "On metals with no moment on V to Ni or in an f shell in our tests, it told rightly whether a magnet has a net moment or is an antiferromagnet in 4 of 7, gave moments to 7 of 18 that have no magnetic order, and made weak magnets' moments several times too large. Its competing phases and elements may have used any of our builds. Put on one zero, their energies agreed within 0.13 meV per atom in nine of ten, but about one magnetic run in fifty ended in another state."}, "notes": ["The moments are spins alone, and a site's is that within a sphere whose radius is about 0.4 of its atom's shortest bond."], "caution": "Some of these results are doubtful; see the notes after them.", "values": {"magnetic_order": "antiferromagnetic", "kind_of_order_is_decided_in_this_method": false, "net_moment_μB_per_formula_unit": 0.0, "site_moments_μB": {"La": [0.1, -0.1], "Si": [0.01, -0.01]}, "list_of_orders": [{"order": "the ground state's order (spins opposed in all of the La–La pairs at 5.39 Å)", "energy_meV_per_magnetic_atom": -1.2}, {"order": "parallel spins", "energy_meV_per_magnetic_atom": 0}]}, "structure": {"cell": {"a": 4.375, "c": 16.041}, "sites": [["La", "4e", 0, 0, 0.168], ["Sc", "4c", 0, 0.5, 0], ["Si", "4e", 0, 0, 0.3773], ["N", "2a", 0, 0, 0]], "relaxed_in": "r²SCAN", "starting_structure": "a guess, made by putting other elements into another crystal's structure, and relaxing or resizing it with learned potentials"}, "ground_state": {"method": "r²SCAN", "program": "dft", "energy_above_hull_meV_per_atom": 0}, "notes_on_the_results": {"notes": ["By their coarse meshes of k-points, the list's energies can be several meV off.", "The magnetic order is undecided, since the lowest states are too close to rank with confidence. One of them has a net moment of 0.9 μB per formula unit, and the values are for another. Spins are parallel out to 4.37 Å, and opposed in all of the La–La pairs at 5.39 Å and in none at 6.19 Å. The pairs that N bridges at over 140° are La–N–La at 5.39 Å (180°), all opposed. Each spin is spread over several atoms or lies between them. The spin density's absolute value adds up to 0.95 μB per formula unit, and the moments within atomic spheres, without their signs, to 0.21. The state that counts as parallel spins has a net moment of 0.91 μB per formula unit. DFT often gives a metal weak moments that the real one lacks, so this one's may not be real.", "This is the lowest state found from ten collinear starts. The list's distances and energies, per La, are from rougher runs with fewer k-points, on the structure relaxed from parallel spins. With the full k-points, and relaxed only where that promised a gain, this state lies 1.6 meV per La below parallel spins. Relaxing this order promised next to no gain, so its structure is the one to which the parallel start relaxed. Most of the moment lies outside the spheres of the atoms that count as magnetic, so these energies aren't couplings between those atoms' spins. The list leaves out the starts that lost their opposed spins, or that were compared only on other k-points. On the structure relaxed from parallel spins, this order lies 1.6 meV per La below them with the full k-points, and 1.2 below them with a finer mesh."]}}